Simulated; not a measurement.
{"formula": "La2NiRh3", "space_group": "R-3m", "property": "Bader charges", "method": {"name": "r²SCAN, with Bader's analysis of the density", "program": "our DFT code", "known_error": "In our tests on over 100 crystals, our DFT code's and VASP's mean charges of an element differed by 0.01 e in the median, and by about 0.3 e at most, in perchlorates, where our DFT code's match a calculation with all the electrons."}, "notes": ["A Bader charge is not an oxidation state: in a salt it's usually smaller, and in an alloy it also counts how the atoms share the space.", "Our own script averages the atoms' charges, and gives any maximum of the density on a bond between two like atoms of a non-metal or metalloid to those atoms.", "Electrons between the atoms, as in an electride, count as an atom's unless the density has a maximum there."], "values": {"mean_charges_e": {"La": 1.31, "Ni": -0.28, "Rh": -0.78}, "mean_basin_volumes_Å3": {"La": 19.3, "Ni": 13.9, "Rh": 18.5}}, "structure": {"cell": {"a": 5.473, "c": 12.504}, "sites": [["La", "6c", 0, 0, 0.372], ["Ni", "3a", 0, 0, 0], ["Rh", "9d", 0.5, 0, 0.5]], "relaxed_in": "r²SCAN", "starting_structure": "a guess, made by putting other elements into another crystal's structure, and relaxing or resizing it with learned potentials"}, "ground_state": {"method": "r²SCAN", "program": "our DFT code", "energy_above_hull_meV_per_atom": 0, "magnetic_order": "none"}, "run_times": {"this_property": ["Our DFT code, r²SCAN single point with Bader charges (6 atoms, 1,024 k-points): 21 s on 4 vCPUs (AMD EPYC)."]}}